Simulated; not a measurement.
{"formula": "BaSi2P2", "space_group": "P4_2mc", "property": "Seebeck coefficient against doping and temperature", "of": {"carriers": "holes"}, "method": {"name": "Boltzmann equation at a constant relaxation time, on r²SCAN's bands with spin–orbit coupling", "program": "The DFT code and BoltzTraP2 26.3.1", "known_error": "In our tests on 18 doped crystals with gaps under 1 eV in r²SCAN, it missed 76 measured coefficients by 24 μV/K in the median, and nine in ten by under 100. Our checks add no k-points between the lines that a note describes, so a value can occasionally be off by several times what they show, above all where many bands cross near an edge, as in a supercell."}, "notes": ["Each mass is that of one parabolic band with as many holes and the same conductivity or Seebeck coefficient. Those are of the holes alone, and count the undoped crystal's own among them.", "The values without an axis are for grains of all orientations side by side.", "While one sign of carrier conducts, the coefficient depends on how the relaxation time changes with energy, and not on its length. The second set of values has scattering in proportion to the density of states, which in doped crystals missed measurements by more, nearly always falling short, and sometimes had the wrong sign.", "Doping only moves the Fermi level in the static crystal's bands, which is crude at 10²¹ per cm³. Phonon drag and polarons are left out, and whether the crystal can be so doped or so heated isn't calculated."], "caution": "Some of these results are doubtful; see the notes after them.", "values": {"net_doping_per_cm3": [1e+18, 1e+19, 1e+20, 1e+21], "seebeck_coefficient_microvolt_per_K": {"300 K": [350, 166, 50, null], "600 K": [444, 252, 98, 53], "900 K": [469, 314, 147, 77]}, "seebeck_coefficient_with_scattering_by_density_of_states_microvolt_per_K": {"300 K": [300, 121, 18, null], "600 K": [386, 194, 43, -73], "900 K": [434, 246, 74, -51]}, "seebeck_coefficient_by_axis_microvolt_per_K": {"a": {"300 K": [350, 166, 50, null], "600 K": [445, 252, 99, 64], "900 K": [460, 317, 152, 89]}, "c": {"300 K": [350, 166, 49, null], "600 K": [444, 251, 95, 24], "900 K": [486, 309, 138, 47]}}, "conductivity_over_relaxation_time_1e18_per_ohm_m_s": {"300 K": [0.081, 0.78, 6.3, null], "600 K": [0.072, 0.71, 5.9, 23], "900 K": [0.065, 0.6, 5.0, 20]}, "conductivity_over_relaxation_time_by_axis_1e18_per_ohm_m_s": {"a": {"300 K": [0.078, 0.76, 6.1, null], "600 K": [0.07, 0.68, 5.7, 25], "900 K": [0.064, 0.58, 4.9, 22]}, "c": {"300 K": [0.086, 0.83, 6.7, null], "600 K": [0.077, 0.75, 6.2, 19], "900 K": [0.067, 0.63, 5.1, 17]}}, "undoped_seebeck_coefficient_microvolt_per_K": {"600 K": 106, "900 K": 35}, "undoped_seebeck_coefficient_with_scattering_by_density_of_states_microvolt_per_K": {"600 K": 735, "900 K": 489}, "undoped_seebeck_coefficient_by_axis_microvolt_per_K": {"a": {"600 K": -36, "900 K": -66}, "c": {"600 K": 497, "900 K": 317}}, "undoped_conductivity_over_relaxation_time_1e18_per_ohm_m_s": {"600 K": 0.00052, "900 K": 0.021}, "undoped_conductivity_over_relaxation_time_by_axis_1e18_per_ohm_m_s": {"a": {"600 K": 0.00057, "900 K": 0.023}, "c": {"600 K": 0.00042, "900 K": 0.016}}, "undoped_carriers_of_each_sign_per_cm3": {"600 K": 4300000000000000.0, "900 K": 2e+17}, "fermi_level_below_the_valence_band_top_eV": {"300 K": [-0.04, 0.04, 0.2, null], "600 K": [-0.14, -0.01, 0.19, 0.5], "900 K": [-0.26, -0.08, 0.15, 0.45]}, "conductivity_mass_in_electron_masses": {"300 K": [0.35, 0.36, 0.45, null], "600 K": [0.39, 0.4, 0.48, 1.2], "900 K": [0.46, 0.47, 0.57, 1.4]}, "seebeck_mass_in_electron_masses": {"300 K": [0.33, 0.33, 0.36, null], "600 K": [0.34, 0.35, 0.38, 0.89], "900 K": [0.38, 0.38, 0.43, 0.89]}, "highest_power_factor_over_relaxation_time_1e10_W_per_m_K2_s": {"300 K": 2.2, "600 K": 6.4, "900 K": 12}, "doping_at_that_power_factor_per_cm3": {"300 K": 2e+19, "600 K": 1e+21, "900 K": 1e+21}, "seebeck_coefficient_at_that_power_factor_microvolt_per_K": {"300 K": 138, "600 K": 53, "900 K": 77}, "with_a_coefficient_of_at_least_100_microvolt_per_K": {"highest_power_factor_over_relaxation_time_1e10_W_per_m_K2_s": {"600 K": 5.9, "900 K": null}, "doping_at_that_power_factor_per_cm3": {"600 K": 5e+19, "900 K": null}, "seebeck_coefficient_at_that_power_factor_microvolt_per_K": {"600 K": 140, "900 K": null}}, "gap_of_these_bands_eV": 0.96}, "structure": {"cell": {"a": 7.509, "c": 8.347}, "sites": [["Ba", "2a", 0, 0, 0], ["Ba", "2c", 0, 0.5, 0.0302], ["Si", "4e", 0.1671, 0.5, 0.6136], ["Si", "4e", 0.3347, 0.5, 0.3704], ["P", "8f", 0.2382, 0.257, 0.7578]], "relaxed_in": "r²SCAN", "starting_structure": "a guess, made by putting other elements into another crystal's structure, and relaxing or resizing it with learned potentials"}, "ground_state": {"method": "r²SCAN", "program": "dft", "energy_above_hull_meV_per_atom": 0, "magnetic_order": "none"}, "notes_on_the_results": {"notes": ["The undoped crystal's own electrons and holes change the coefficient by 10 μV/K or more up to 10¹⁸ per cm³ at 900 K, and the second set's often at heavier doping and lower temperature too. Those values hang on the gap, and on giving electrons and holes the same relaxation time. r²SCAN usually makes a gap too narrow. HSE06 gives these bands a gap of 1.33 eV.", "The bands have a gap of 0.96 eV, against a gap of 0.96 eV without spin–orbit coupling.", "Within 0.3 eV of their top, the valence bands have maxima at Γ (one valley).", "The sums count the calculated bands' states within 1.2 eV of the band edges, with BoltzTraP2's limit on the Fermi function's argument (fd._FD_XMAX) set to 60. For the second set, our script finds the mean squared velocity at each energy in bins of 0.005 meV, on up to eight randomly shifted k-meshes.", "BoltzTraP2 interpolated the bands from 440 k-points that symmetry leaves distinct, and misses further points near the edges by about 1 meV. The crystal's lattice planes lie up to 8.3 Å apart, so each k-point near a band edge was put on a line of 20 across the zone, at right angles to those planes. As a check, the sums were repeated with lines of half as many, and with a Fourier series that is smoother from one line to the next, each time with other random shifts. That changes the given tables of Seebeck coefficients and conductivities by 2% or less, with a coefficient's size taken as at least 86 μV/K and at most 500. Any that it changes by over 5%, or doesn't give, is null, as is an axis's coefficient wherever its conductivity is. So is any mass or power factor that rests on one, or itself changes by over 10%, or whose best doping isn't settled.", "The undoped values hang on the gap, and the coefficient above all on the assumption that electrons and holes have the same relaxation time. At 600 K they hold only for a perfect crystal, since a real one's defects can outnumber so few carriers. At 300 K so few carriers cross the gap that they aren't given.", "A null Seebeck coefficient at one doping is where the Fermi level would lie over 0.5 eV beyond the gap, which wasn't calculated.", "The highest power factor is sought among the dopings of 10¹⁷ to 10²¹ per cm³ that give the coefficient the carriers' own sign, and leave the Fermi level within 0.5 eV of the gap. At 600 and 900 K it is still rising at one of those limits. At 600 and 900 K its coefficient is under 100 μV/K in size, so the carriers' own conduction of heat would leave a poor thermoelectric.", "The remaining notes are on the crystal's structure and ground state.", "At its size, the gap in r²SCAN is typically 20 to 40% too narrow, by our tests, and can be under half the real one."]}, "run_times": {"this_property": ["r²SCAN+SOC single point with band energies, 3 runs (20 atoms, 36 k-points): from 27 s (bands at 18 k-points) to 3.0 min (bands at 114 k-points) on 16 vCPUs (AMD EPYC), summing to 5.6 min.", "r²SCAN+SOC single point with band energies (20 atoms, 36 k-points, bands at 225 k-points): 10 min on 16 vCPUs (Intel Xeon).", "BoltzTraP2, band interpolation and Boltzmann transport, 3 runs (20 atoms, 28 bands): from 15 s (440 irreducible k-points) to 25 s (370 irreducible k-points) on 4 vCPUs, summing to 63 s.", "BoltzTraP2, band interpolation and search for valleys (20 atoms, 28 bands, 221 irreducible k-points): 3 s on 4 vCPUs (AMD EPYC).", "Together these used 4.3 vCPU-hours."]}}